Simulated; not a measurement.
{"title": "Sc (adatom) + Al (top layer) → Sc (top layer) + Al (adatom), on AlN(10-10)", "sort": "incorporation of an adatom", "process": "epitaxy on AlN from the vapour, or its doping, pretreatment or contamination", "equation": "Sc (adatom) + Al (top layer) → Sc (top layer) + Al (adatom)", "surface": "AlN(10-10): the unreconstructed m-plane. It is clean.", "series": [{"series": "incorporation of an adatom, as the dopant changes (its sublattice: cation sites; crystal: AlN; face: (10-10); cover: none)", "what_changes": "the dopant", "here": "Sc"}, {"series": "incorporation of an adatom, as the crystal changes (dopant: Sc; its sublattice: cation sites; face: (10-10); cover: none)", "what_changes": "the crystal", "here": "AlN"}, {"series": "incorporation of an adatom, as the face changes (dopant: Sc; its sublattice: cation sites; crystal: AlN; cover: none)", "what_changes": "the face", "here": "(10-10)"}], "method": {"slab": "The slab has 6 atomic layers, and was built at the bulk's r²SCAN+rVV10 lattice constants. Its lowest two layers are held, as is the underside's ending of H. The top's reconstruction and cover were chosen, and weren't tested against others. For this record DFT relaxed all but the 48 held atoms of the slab's 113 (Al₄₈ScN₄₈H₁₆), in a periodic cell of 12.42 by 9.95 Å at 90° (1.23 nm²) that is 22.5 Å high.", "dft": "Plane-wave PAW DFT in our DFT code, with a cutoff of 510 eV (around which the plane waves fade out), a 2×2 mesh of k-points shifted from Γ by 0.5 and 0.5 of a step, Gaussian smearing of 0.02 eV and a dipole correction. Structures were converged on r²SCAN+rVV10's own forces, to 0.03 eV/Å unless a doubt says otherwise, by our optimiser, in which a learned potential only chooses the next point. Each energy is then a single point with a search for lower electronic states, magnetic ones included. The values in HSE06-D3(BJ), rev-vdW-DF2, RPBE and ωB97M-V are such single points on r²SCAN+rVV10's structures, and not those methods' own minima or saddles. RPBE has no dispersion term, so can put a state that dispersion binds, as it does a large adsorbed molecule, far too high.", "search": "Where a state's sites or forms were searched, that was done with the potential PET-MAD (PET-MAD-S 1.6, learned from r²SCAN without spin), with D3(BJ) added. DFT relaxed the lowest few, and its lowest is given, passing over any that were seen to have split or swapped atoms. A lower form may exist."}, "known_errors": ["This sort of energy hasn't been checked against measurements.", "On our structures, mostly of non-metals, VASP's single points repeated 133 of r²SCAN+rVV10's barriers to 0.008 eV on average (1% of their mean size), and 159 reaction energies to 0.012 eV (1%). A finer k-mesh moved such values by under 0.01 eV on average (under 1%), and by 0.17 eV at most.", "Energies are electronic ones, extrapolated to no smearing, with no zero-point, thermal or entropy terms and no spin–orbit coupling. They hold for this slab and coverage, and the slab's size wasn't varied for this case."], "values": [{"quantity": "incorporation energy", "definition": "The change in energy as an adatom of Sc and one Al atom of the top layer swap roles, which is negative where that is favoured. Each adatom is in the lowest place that was found near the site, other than those in which it enters the lattice, which can be lower. No path between the two was calculated.", "eV": {"r²SCAN+rVV10": -0.46, "HSE06-D3(BJ)": -0.61, "rev-vdW-DF2": -0.54, "RPBE": -0.49}, "agreement": "The slab's 3 methods with dispersion agree on the sign, and span 0.15 eV, or 33% of r²SCAN+rVV10's value. RPBE, without dispersion, has the same sign as r²SCAN+rVV10."}], "states": {"about": "All of these are r²SCAN+rVV10's, unless a key names another method. An atom's number is its place in the cell, and a bonded neighbour is any atom within about 1.3 times the sum of the covalent radii, which at a saddle can be a mere contact. Atoms' moments are Hirshfeld's. A slab's gap and edges are those of the whole thin slab at its k-points, surface states and underside included, so they aren't the material's own. Those points omit Γ, so they can overstate even the slab's gap, and serve only to compare states. The dipole is the whole cell's, and is positive where its positive end is on top.", "each": [{"state": "Sc as an adatom", "formula": "Al₄₈ScN₄₈H₁₆", "forms_relaxed_by_dft": 1, "bonded_neighbours_Å": {"Sc113": "N8 2.05, N7 2.05", "Al2": "N6 1.77, N23 1.84, N22 1.84"}, "bader_charges_e": {"Sc113": 1.18, "Al2": 2.43}, "moments_muB": {"cell": 1.0, "Sc113": 0.35, "Al4": 0.3, "Al3": -0.21, "Al11": 0.17}, "gap_eV": {"r²SCAN+rVV10": 0.97, "HSE06-D3(BJ)": 1.2}, "band_edges_from_the_vacuum_eV": {"r²SCAN+rVV10": {"highest_filled": -3.63, "lowest_empty": -2.66}, "HSE06-D3(BJ)": {"highest_filled": -3.66, "lowest_empty": -2.47}}, "dipole_e_Å": 1.14, "positions_Å": "Al2 4.67 2.58 13.55; N6 4.68 4.33 13.76; N7 7.88 4.36 13.81; N8 10.74 4.36 13.80; N22 3.10 1.86 12.90; N23 6.25 1.88 12.93; Sc113 9.31 4.40 15.27"}, {"state": "Sc in the top layer, and the Al atom that it displaced as an adatom nearby", "formula": "Al₄₈ScN₄₈H₁₆", "forms_relaxed_by_dft": 8, "bonded_neighbours_Å": {"Al113": "N6 1.87, Al10 2.93, Al27 3.00, Al26 3.00, Sc2 3.23", "Sc2": "N22 2.03, N23 2.04, N6 2.10, Al113 3.23"}, "bader_charges_e": {"Al113": 0.52, "Sc2": 1.84}, "moments_muB": {"cell": 1.0, "Al113": 0.36, "Sc2": 0.22, "Al10": 0.19}, "gap_eV": {"r²SCAN+rVV10": 1.23, "HSE06-D3(BJ)": 1.5}, "band_edges_from_the_vacuum_eV": {"r²SCAN+rVV10": {"highest_filled": -4.36, "lowest_empty": -3.12}, "HSE06-D3(BJ)": {"highest_filled": -4.45, "lowest_empty": -2.95}}, "dipole_e_Å": 0.91, "positions_Å": "Sc2 4.66 2.25 14.06; N6 4.66 4.33 13.79; Al10 4.66 7.57 13.79; N22 3.05 1.84 12.87; N23 6.26 1.84 12.87; Al26 3.10 4.93 12.90; Al27 6.21 4.93 12.90; Al113 4.66 5.16 15.46"}]}, "run_times": ["relaxations with the learned potential PET-MAD and D3(BJ), 2 runs (113 atoms): 129 to 139 s each on 8 vCPUs (Intel Xeon).", "r²SCAN+rVV10 relaxation in our DFT code, with the learned potential PET-MAD choosing the steps, 9 runs (113 atoms): 176 to 680 s each on 16 vCPUs (AMD EPYC, Intel Xeon).", "r²SCAN+rVV10 single point in our DFT code, with a search for lower electronic states, 9 runs (113 atoms): 71 to 169 s each on 16 vCPUs (AMD EPYC).", "rev-vdW-DF2 single point in our DFT code, with a search for lower electronic states, 2 runs (113 atoms): 98 to 630 s each on 16 vCPUs (AMD EPYC, Intel Xeon).", "RPBE single point in our DFT code, with a search for lower electronic states, 2 runs (113 atoms): 112 to 177 s each on 16 vCPUs (AMD EPYC, Intel Xeon).", "HSE06-D3(BJ) single point in our DFT code, with a search for lower electronic states, 2 runs (113 atoms): 522 to 1,152 s each on 16 vCPUs (AMD EPYC, Intel Xeon).", "ωB97M-V single point in our DFT code, with a search for lower electronic states (113 atoms): 5,227 s on 16 vCPUs (Intel Xeon)."]}